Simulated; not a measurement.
{"property": "migration barrier, by several methods", "host": "C", "host_structure": "diamond-cubic", "defect": "interstitial W", "charge": 0, "unpaired_electrons": 0, "definition": "The highest point of the lowest path that was found on which the guest can travel without end in at least one direction, counted from the defect's lowest form (a form is a relaxed local minimum), at a fixed charge and spin. As for diffusion in equilibrium, the path needn't pass through that form, though a guest that starts there has to get out of it first. The guest may take a host atom's site while that atom stays beside it (within 3.3 Å for the lowest form, unless the path has a lower one, and about 4.7 Å on the way, or 0.3 Å more in the larger cell). It leaves out the energy to form the defect, and any trapping at others. That path is r²SCAN's, for travel in all three dimensions. A rough first look in r²SCAN tried the charges +4, +3, +2, +1 and 0, and set aside +4 and +3, for which it had no lowest form that held its carriers. This one was taken as the lowest of the rest over part of the gap. It needn't be the stable one at a given Fermi level.", "in_every_method": "The structures are r²SCAN's, in fixed supercells on the host's r²SCAN lattice, and the other methods' values are at those. A method shares the doubts of those that it builds on. There is no zero-point, thermal or spin–orbit term, and the two functionals have no added dispersion term. The values are for supercells with no spin polarisation, and a state with opposite moments on two parts of the defect can be lower.", "check_against_measurements": "The measured barriers were of guests and vacancies, mostly in silicon, all under 2.1 eV, and none of a halogen. RPA+ and CCSD(T) came no nearer than r²SCAN. The search can miss a lower form or path, which no later method would mend, and a measured barrier can include trapping or be along a harder direction.", "methods": [{"method": "r²SCAN", "program": "dft", "how": "Plane-wave PAW DFT, on the host's r²SCAN lattice, with the supercell fixed and all atoms free. Forms were relaxed from many starts and joined by climbing-image elastic bands, in r²SCAN at 420 eV, in 128 sites with one mean-value k-point. The search then went on from its low forms and hops in 432 sites with the Γ point. In all it took 261 relaxations and 287 bands in r²SCAN. r²SCAN's barrier is from single points on the deciding structures, at 520 eV with one mean-value k-point. Those runs were made earlier, and aren't among the times below.", "known_error": "It missed 20 measured barriers in covalent semiconductors by 0.11 eV on average (at worst 0.75 too low).", "barrier_eV": 4.09}, {"method": "HSE06", "program": "dft", "how": "r²SCAN's value, plus the change from r²SCAN to HSE06 in self-consistent single points, in 128 sites at 520 eV with one mean-value k-point.", "known_error": "It missed 20 measured barriers in covalent semiconductors by 0.14 eV on average (at worst 0.76 too low).", "barrier_eV": 4.22}, {"method": "RPA+ on r²SCAN's orbitals", "program": "dft", "how": "r²SCAN's value, plus the change from r²SCAN to exact exchange with random-phase correlation and a local short-range correction, evaluated once on r²SCAN's orbitals. That is for the whole cell of 128 sites at 500 eV, without the cores' correlation, at the one k-point (½, ½, 0).", "known_error": "It missed 19 measured barriers in covalent semiconductors by 0.11 eV on average (at worst 0.78 too low). Another k-point moved its change by up to 0.24 eV in a test with a small gap, and by 0.03 or less in four others.", "barrier_eV": 4.34, "each_run_with_its_scf": ["18.3 minutes on 32 vCPUs, with 24 GiB", "19.6 minutes on 32 vCPUs, with 24 GiB"]}, {"method": "RPA+ on HSE06's orbitals", "program": "dft", "how": "HSE06's value, plus the change from HSE06 to exact exchange with random-phase correlation and a local short-range correction, evaluated once on HSE06's orbitals. That is for the whole cell of 128 sites at 500 eV, without the cores' correlation, at the one k-point (½, ½, 0).", "known_error": "It missed 20 measured barriers in covalent semiconductors by 0.11 eV on average (at worst 0.77 too low). Other k-points moved its change by up to 0.05 eV in five hops in Si and Ge.", "barrier_eV": 4.31, "each_run_with_its_scf": ["23.6 minutes on 32 vCPUs, with 30 GiB", "20.9 minutes on 32 vCPUs, with 30 GiB"]}, {"method": "CCSD(T) embedded in RPA+", "program": "dft", "how": "The value in RPA+ on HSE06's orbitals, plus the change when coupled cluster with singles, doubles and perturbative triples replaces it for 84 electrons on and around 1 W and 11 C, in the same cell and at the same k-point. It keeps about 8 to 11 virtual natural orbitals for each occupied one, with an MP2 correction for more. The rest of the crystal stays in RPA+.", "known_error": "It missed 20 measured barriers in covalent semiconductors by 0.11 eV on average (at worst 0.73 too low). A larger region or more virtual orbitals moved it by up to 0.03 eV in five simple closed-shell hops.", "doubts": ["Some of these results are doubtful; see the notes after them."], "barrier_eV": 4.2, "each_run_with_its_scf_and_rpa": ["60.6 minutes on 60 vCPUs, with 53 GiB", "83.9 minutes on 60 vCPUs, with 53 GiB"], "notes_on_the_results": {"doubts": ["The region's orbitals weren't clearly set apart from the rest in both structures, so the two regions may not be alike.", "The program warned of embedding_orbital_count_uncertain, as given below."]}}], "warnings_in_those_runs": {"correlation_precision": "With these settings, the correlated method runs partly below double precision.", "embedding_orbital_count_uncertain": "The ccsd_t region doesn't have a well-defined number of occupied orbitals, so its energy can jump between runs."}, "structures": {"about": "r²SCAN's places in the smaller cell, in Å, of the atoms near the change, at the minimum and then at the saddle, where like atoms are paired by nearness. The saddle needn't lie beside the minimum, so the arrows needn't show a single hop, and an atom's periodic image may be nearer to the guest than the place that is shown. A star marks CCSD(T)'s region.", "unit_cell_ang": [[3.56, 0.0, 0.0], [0.0, 3.56, 0.0], [0.0, 0.0, 3.56]], "supercell_ang": [[0.0, 7.12, 7.12], [7.12, 0.0, 7.12], [7.12, 7.12, 0.0]], "atoms": ["W* 0.00 0.00 0.00 → -0.65 0.69 -0.63", "C* -0.95 -1.25 -0.95 → -0.55 -1.29 -0.39", "C* -0.95 0.95 1.25 → -0.54 0.40 1.31", "C* -1.71 -1.98 0.12 → -1.68 -2.00 0.19", "C* -1.71 -0.12 1.98 → -1.68 -0.19 2.00", "C* 0.35 -1.21 1.21 → 0.12 -0.87 0.87", "C* 0.13 1.69 1.96 → 0.19 1.56 1.95", "C* 0.13 -1.96 -1.69 → 0.19 -1.93 -1.56", "C* -1.70 -0.18 -1.70 → -1.82 0.01 -1.87", "C* -1.70 1.70 0.18 → -1.87 1.92 0.05", "C* 0.19 1.68 -1.68 → 0.34 1.63 -1.85", "C* 1.30 0.93 -0.93 → 1.33 0.71 -0.76", "C 1.55 -0.87 0.87 → 1.45 -0.88 0.88", "C -2.55 0.75 -0.75 → -2.72 0.84 -0.81", "C -0.73 2.54 -0.74 → -0.94 2.75 -0.69", "C -0.73 0.74 -2.54 → -0.76 0.78 -2.74", "C -0.85 -1.05 2.89 → -0.83 -1.09 2.90", "C -0.85 -2.89 1.05 → -0.83 -2.90 1.08", "C 1.05 0.75 2.78 → 1.08 0.74 2.82", "C 1.05 -2.78 -0.75 → 1.08 -2.81 -0.74", "C -2.57 -2.83 -0.77 → -2.53 -2.80 -0.76", "C -2.57 0.77 2.83 → -2.53 0.76 2.81", "C -0.73 2.57 2.83 → -0.73 2.51 2.80", "C -0.73 -2.83 -2.57 → -0.73 -2.79 -2.50", "C -2.56 -1.02 -2.58 → -2.55 -1.03 -2.57", "C -2.56 2.58 1.02 → -2.59 2.58 1.08", "C -2.55 -1.03 1.02 → -2.55 -1.04 1.04", "C -0.10 -2.09 2.09 → -0.04 -1.97 1.97", "C 0.14 -0.15 3.68 → 0.15 -0.16 3.70", "C 1.04 2.55 1.02 → 1.03 2.50 1.00", "C 1.04 -1.02 -2.55 → 1.05 -1.02 -2.51", "C 0.14 -3.68 0.15 → 0.15 -3.70 0.16", "C -1.64 1.66 3.70 → -1.63 1.64 3.69", "C -1.64 -3.70 -1.66 → -1.63 -3.69 -1.64", "C 2.02 1.71 0.11 → 2.01 1.66 0.13", "C 2.02 -0.11 -1.71 → 2.03 -0.16 -1.67", "C -1.63 3.44 1.91 → -1.62 3.43 1.93", "C -1.63 -1.91 -3.44 → -1.61 -1.91 -3.42", "C -3.44 -1.91 -1.67 → -3.42 -1.90 -1.65", "C -3.44 1.67 1.91 → -3.43 1.66 1.92", "C 2.11 -0.06 1.91 → 2.05 -0.09 1.91", "C 2.11 -1.91 0.06 → 2.06 -1.91 0.09", "C -3.43 -0.13 0.13 → -3.45 -0.12 0.13", "C 0.16 3.43 0.13 → 0.11 3.45 0.14", "C 0.16 -0.13 -3.43 → 0.16 -0.15 -3.47", "C -1.63 3.42 -1.64 → -1.66 3.49 -1.69", "C -1.63 1.64 -3.42 → -1.63 1.69 -3.49", "C -3.42 1.65 -1.65 → -3.50 1.70 -1.69", "C 2.92 0.82 1.02 → 2.91 0.81 1.02", "C 2.92 -1.02 -0.82 → 2.92 -1.04 -0.81", "C 1.04 2.56 -2.56 → 1.09 2.58 -2.60", "C -2.52 2.53 -2.53 → -2.54 2.56 -2.56", "C -0.74 0.76 4.57 → -0.73 0.75 4.58"]}, "run_times": ["r²SCAN single point, in the DFT code, 2 runs (129 atoms): 9 s each on 16 vCPUs (AMD EPYC).", "HSE06 single point, in the DFT code, 2 runs (129 atoms): 25 to 30 s each on 16 vCPUs (AMD EPYC).", "RPA+ single point on r²SCAN's orbitals, in the DFT code, 2 runs (129 atoms): 1,100 to 1,181 s each on 32 vCPUs (AMD EPYC).", "RPA+ single point on HSE06's orbitals, in the DFT code, 2 runs (129 atoms): 1,253 to 1,418 s each on 32 vCPUs (AMD EPYC).", "CCSD(T) within RPA+ single point on HSE06's orbitals, in the DFT code, 3 runs (129 atoms): 3,636 to 5,036 s each on 60 vCPUs (AMD EPYC, Intel Xeon)."]}